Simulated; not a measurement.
{"formula": "Ba4Bi3SbO12", "space_group": "C2/m", "property": "Seebeck coefficient against doping and temperature", "of": {"carriers": "holes"}, "method": {"name": "Boltzmann equation at a constant relaxation time, on r²SCAN's bands with spin–orbit coupling", "program": "The DFT code and BoltzTraP2 26.3.1", "known_error": "In our tests on 18 doped crystals with gaps under 1 eV in r²SCAN, it missed 76 measured coefficients by 24 μV/K in the median, and nine in ten by under 100. Our checks add no k-points between the lines that a note describes, so a value can occasionally be off by several times what they show, above all where many bands cross near an edge, as in a supercell."}, "notes": ["Each mass is that of one parabolic band with as many holes and the same conductivity or Seebeck coefficient. Those are of the holes alone, and count the undoped crystal's own among them.", "The values without an axis are for grains of all orientations side by side. In so low a symmetry the axes are the conductivity's principal ones, which are found anew at each doping and temperature.", "While one sign of carrier conducts, the coefficient depends on how the relaxation time changes with energy, and not on its length. The second set of values has scattering in proportion to the density of states, which in doped crystals missed measurements by more, nearly always falling short, and sometimes had the wrong sign.", "The highest power factor is sought among the dopings of 10¹⁷ to 10²¹ per cm³ that give the coefficient the carriers' own sign, and leave the Fermi level within 0.5 eV of the gap.", "Doping only moves the Fermi level in the static crystal's bands, which is crude at 10²¹ per cm³. Phonon drag and polarons are left out, and whether the crystal can be so doped or so heated isn't calculated."], "caution": "Some of these results are doubtful; see the notes after them.", "structure": {"cell": {"a": 10.55, "b": 6.095, "c": 10.618, "beta": 108.92}, "sites": [["Ba", "4i", 0.1297, 0, 0.3831], ["Ba", "4i", 0.3763, 0, 0.1275], ["Bi", "2a", 0, 0, 0], ["Bi", "4i", 0.2473, 0, 0.7482], ["Sb", "2d", 0, 0.5, 0.5], ["O", "4i", 0.0832, 0, 0.843], ["O", "4i", 0.4129, 0, 0.6421], ["O", "8j", 0.1295, 0.2682, 0.5986], ["O", "8j", 0.139, 0.2436, 0.1005]], "relaxed_in": "r²SCAN", "starting_structure": "a guess, made by putting other elements into another crystal's structure, and relaxing or resizing it with learned potentials"}, "values": {"net_doping_per_cm3": [1e+18, 1e+19, 1e+20, 1e+21], "seebeck_coefficient_microvolt_per_K": {"300 K": [625, 426, 231, 69], "600 K": [694, 497, 299, 108], "900 K": [347, 520, 332, 134]}, "seebeck_coefficient_with_scattering_by_density_of_states_microvolt_per_K": {"300 K": [599, 401, 207, 61], "600 K": [668, 478, 281, 105], "900 K": [-98, 482, 322, 134]}, "seebeck_coefficient_by_axis_microvolt_per_K": {"best conducting": {"300 K": [618, 420, 224, 57], "600 K": [683, 485, 287, 97], "900 K": [379, 511, 320, 124]}, "second": {"300 K": [618, 420, 224, 57], "600 K": [682, 485, 287, 97], "900 K": [412, 510, 319, 122]}, "third": {"300 K": [704, 506, 312, 115], "600 K": [764, 568, 368, 146], "900 K": [190, 562, 380, 164]}}, "conductivity_over_relaxation_time_1e18_per_ohm_m_s": {"300 K": [0.038, 0.38, 3.8, 36], "600 K": [0.036, 0.36, 3.6, 34], "900 K": [0.065, 0.35, 3.4, 32]}, "conductivity_over_relaxation_time_by_axis_1e18_per_ohm_m_s": {"best conducting": {"300 K": [0.053, 0.53, 5.2, 44], "600 K": [0.047, 0.47, 4.6, 40], "900 K": [0.075, 0.42, 4.1, 37]}, "second": {"300 K": [0.053, 0.53, 5.2, 43], "600 K": [0.047, 0.47, 4.6, 40], "900 K": [0.073, 0.42, 4.1, 36]}, "third": {"300 K": [0.0084, 0.085, 0.93, 22], "600 K": [0.016, 0.16, 1.6, 23], "900 K": [0.045, 0.2, 2.0, 24]}}, "undoped_seebeck_coefficient_microvolt_per_K": {"600 K": -85, "900 K": -3}, "undoped_seebeck_coefficient_with_scattering_by_density_of_states_microvolt_per_K": {"600 K": -629, "900 K": -346}, "undoped_seebeck_coefficient_by_axis_microvolt_per_K": {"best conducting": {"600 K": -62, "900 K": 16}, "second": {"600 K": 105, "900 K": 96}, "third": {"600 K": -360, "900 K": -152}}, "undoped_conductivity_over_relaxation_time_1e18_per_ohm_m_s": {"600 K": 0.0017, "900 K": 0.056}, "undoped_conductivity_over_relaxation_time_by_axis_1e18_per_ohm_m_s": {"best conducting": {"600 K": 0.002, "900 K": 0.063}, "second": {"600 K": 0.0018, "900 K": 0.058}, "third": {"600 K": 0.0014, "900 K": 0.047}}, "undoped_carriers_of_each_sign_per_cm3": {"600 K": 2e+16, "900 K": 7.5e+17}, "fermi_level_below_the_valence_band_top_eV": {"300 K": [-0.13, -0.07, 0.0, 0.12], "600 K": [-0.3, -0.18, -0.06, 0.11], "900 K": [-0.47, -0.32, -0.13, 0.1]}, "conductivity_mass_in_electron_masses": {"300 K": [0.74, 0.74, 0.75, 0.78], "600 K": [0.77, 0.77, 0.78, 0.82], "900 K": [0.82, 0.82, 0.82, 0.87]}, "seebeck_mass_in_electron_masses": {"300 K": [2.8, 2.8, 2.7, 2.4], "600 K": [2.4, 2.4, 2.4, 2.0], "900 K": [2.1, 2.1, 2.0, 1.7]}, "highest_power_factor_over_relaxation_time_1e10_W_per_m_K2_s": {"300 K": 24, "600 K": 48, "900 K": 63}, "doping_at_that_power_factor_per_cm3": {"300 K": 3e+20, "600 K": 5e+20, "900 K": 6e+20}, "seebeck_coefficient_at_that_power_factor_microvolt_per_K": {"300 K": 152, "600 K": 170, "900 K": 180}, "gap_of_these_bands_eV": 0.89}, "ground_state": {"method": "r²SCAN", "program": "dft", "energy_above_hull_meV_per_atom": 2, "magnetic_order": "none"}, "notes_on_the_results": {"notes": ["The undoped crystal's own electrons and holes change the coefficient by 10 μV/K or more up to 10¹⁸ per cm³ at 900 K, and the second set's often at heavier doping and lower temperature too. Those values hang on the gap, and on giving electrons and holes the same relaxation time. r²SCAN usually makes a gap too narrow. HSE06 gives these bands a gap of 1.33 eV.", "The bands have a gap of 0.89 eV, against a gap of 0.99 eV without spin–orbit coupling.", "Within 0.3 eV of their top, the valence bands have maxima at the zone-boundary point k = (0.5, 0.5, −0.5) (2 valleys). Here k is in the reciprocal axes of the conventional cell. Valleys with a barrier of under 15 meV between them count as one. Where two bands cross, the interpolation can make the crossing look like a valley.", "The sums count the calculated bands' states within 1.2 eV of the band edges, with BoltzTraP2's limit on the Fermi function's argument (fd._FD_XMAX) set to 60. For the second set, our script finds the mean squared velocity at each energy in bins of 0.005 meV, on up to eight randomly shifted k-meshes.", "BoltzTraP2 interpolated the bands from 1,107 k-points that symmetry leaves distinct, and misses further points near the edges by about 1 meV. The crystal's lattice planes lie up to 10.0 Å apart, so each k-point near a band edge was put on a line of 12 across the zone, at right angles to those planes. As a check, the sums were repeated with lines of half as many, and with a Fourier series that is smoother from one line to the next, each time with other random shifts. That changes the given tables of Seebeck coefficients and conductivities by 2% or less, with a coefficient's size taken as at least 86 μV/K and at most 500.", "The undoped values hang on the gap, and the coefficient above all on the assumption that electrons and holes have the same relaxation time. At 600 K they hold only for a perfect crystal, since a real one's defects can outnumber so few carriers. At 300 K so few carriers cross the gap that they aren't given.", "The remaining notes are on the crystal's structure and ground state.", "At its size, the gap in r²SCAN is typically 20 to 40% too narrow, by our tests, and can be under half the real one."]}, "run_times": {"this_property": ["r²SCAN+SOC single point with band energies, 4 runs (20 atoms, 64 k-points): from 34 s (bands at 34 k-points) to 2.3 min (bands at 205 k-points) on 16 vCPUs (AMD EPYC), summing to 6.1 min.", "r²SCAN+SOC single point with band energies, 3 runs (20 atoms, 64 k-points, bands at 214 k-points): 2.4 to 6.6 min each on 16 vCPUs (Intel Xeon), summing to 14 min.", "BoltzTraP2, band interpolation and Boltzmann transport, 3 runs (20 atoms, 3 bands): from 4 s to 7 s (both of those: 1,107 irreducible k-points) on 4 vCPUs (AMD EPYC), summing to 16 s.", "BoltzTraP2, band interpolation and search for valleys (20 atoms, 3 bands, 471 irreducible k-points): 3 s on 4 vCPUs (AMD EPYC).", "Together these used 5.4 vCPU-hours."]}}